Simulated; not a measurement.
{"material": "P6₃/mmc Hf(10-10) on P6₃mc ZnO(10-10)", "family": "metals on semiconductors and insulators", "design": {"substrate": "ZnO", "film": "Hf", "fit": 1}, "method": "One abrupt interface between two stoichiometric slabs in vacuum, at 0 K, with the film strained to the substrate. Indices are on the axes of each space group's standard setting. Each crystal was relaxed beforehand in r²SCAN+rVV10 in VASP. The learned potential PET-MAD ranked its faces and endings, and with D3 chose the arrangement, and but for magnetic metals and some other magnets set the film's thinning and inner displacements and each slab's far face, which DFT holds as they are. r²SCAN+rVV10 in our DFT code (PAW, 480 eV, dipole correction) relaxed up to 6 Å on each side of the interface, and the same atoms of each slab alone, for up to three pairs of endings. The values are those of the pair with the highest work of separation less the cost of its two cuts, which is the potential's less what the bare slabs gain in DFT. Band edges are those of the unstrained bulk crystals in HSE06, plus any spin–orbit shift from r²SCAN in VASP, lined up by the atoms' potentials in each slab's middle, and followed to the interface along any field there.", "check_against_measurements": {"summary": "The barriers were compared with published measurements on 249 pairs, whatever face was measured and with a pair's two barriers related by its measured gap, and were 0.45 eV off for electrons and 0.53 for holes (root mean square), with the largest misses on wide gaps. Their differences between two substrates under one metal beat predicting none, though for electrons only narrowly without the gaps of over 5 eV, but those between two metals on one substrate didn't: they were 0.44 eV off against 0.38, though 70% of those measured at 0.2 eV or more had the right sign. The works were compared with those of 62 pairs, mostly from liquid drops on ceramics or glass and then raised by 28% (the median by which the solid metals' calculated surface energies exceed their liquids' measured surface tensions), and were 0.76 J/m² too high on average, most of all on nitrides, SiC and diamond, and their differences were worse than predicting none (1.04 against 0.54 J/m²). The dipole is unchecked. Where two metals' barriers were calculated to differ by 0.65 eV or more, the measured difference was typically a third of that, so a ranking of metals is the calculation's, and may not hold in real contacts. The 25 electron barriers that were calculated at 0.6 eV or less, with 1.5 eV or more for holes, were 0.5 eV too low on average. About a fifth of the library was added after this comparison: most of its magnets, ordered alloys and semimetals, every crystal of over 24 atoms, and those with Pr, Nd or a noble gas. Eleven electron barriers with those metals, seven of them Cr's, were then 0.77 eV off, or 0.43 without Cr on BN, which was 2.2 eV too low. Three more were stopped unfinished.", "properties": {"electron barrier": {"bar": "missed, with an error in a change of substrate of 0.63 eV, against a bar of 0.40 and 1.31 for predicting no change", "least_change_taken_as_resolved": "0.65 eV"}, "hole barrier": {"bar": "missed, with an error in a change of substrate of 0.80 eV, against a bar of 0.40 and 1.71 for predicting no change", "least_change_taken_as_resolved": "0.8 eV"}}, "failed": {"a barrier's change between two metals on one substrate": "an error of 0.44 eV, against a bar of 0.40 and 0.38 for predicting no change", "work of separation": "an error in a change of 1.04 J/m², against a bar of 0.45 and 0.54 for predicting no change"}}, "known_limit": "Against measurements of liquid metals on crystals with a gap, this method's works of separation did worse than predicting no change. They are those of ideal, clean faces, and can be many times the measured ones, above all on diamond, SiC and nitrides.", "warnings": ["Nothing tests how far the two crystals would react in time, or whether this interface could be grown. Other faces, endings or oxygen contents can give very different values."], "caution": "Some of these results are doubtful; see the notes after them.", "substrate": {"formula": "ZnO", "space_group": "P6_3mc", "lattice_lengths_A": [3.232, 3.232, 5.202], "face": "(10-10)", "cells_in_the_ending": 1, "outer_planes_before_relaxing": "ZnO, ZnO at 0.9 Å, ZnO at 2.8 Å", "on_the_relaxed_bare_face": "each element's outermost atom lies at a depth of 0.0 Å for O and 0.3 Å for Zn", "hse06_gap_eV": 2.52, "r2scan_rvv10_gap_without_spin_orbit_coupling_eV": 1.19, "spin_orbit_coupling_included": true, "bare_ionisation_energy_eV": 7.07, "bare_electron_affinity_eV": 4.55}, "film": {"formula": "Hf", "space_group": "P6_3/mmc", "lattice_lengths_A": [3.183, 3.183, 5.022], "face": "(10-10)", "cells_in_the_ending": 1, "outer_planes_before_relaxing": "Hf, Hf at 0.9 Å, Hf at 2.8 Å", "note": "The lattice lengths are the unstrained crystal's, and the bare levels the strained film's.", "bare_work_function_eV": 4.04}, "fit": "1 cell of Hf(10-10) on 1 of ZnO(10-10), with [1-210] along [1-210], in 16.8 Å² and 42 atoms; the film is strained by +3.6% and +1.6% in the plane and −1.1% along its normal", "values": {"electron_barrier_eV": -0.11, "hole_barrier_eV": 2.63, "work_of_separation_J_per_m2": 3.95, "shortest_distance_across_A": 1.97, "interface_dipole_eV": -0.4}, "standard_errors": {"electron_barrier_eV": 0.2, "hole_barrier_eV": 0.2, "interface_dipole_eV": 0.2}, "definitions": {"electron_barrier_eV": "The substrate's conduction edge less the Fermi level.", "hole_barrier_eV": "The Fermi level less the substrate's valence edge.", "work_of_separation_J_per_m2": "The energy to part the interface into two relaxed slabs, with the film still strained.", "shortest_distance_across_A": "The shortest distance between an atom of the substrate and one of the film.", "interface_dipole_eV": "How far joining raises the film's levels against the substrate's, from where a common vacuum level puts them.", "standard_errors": "Rough allowances for tied endings, a field in a slab, charge in r²SCAN's bands or a semimetal's gap on the k-mesh. They aren't statistical, and leave out the method's own error."}, "search": ["the learned potential PET-MAD, with D3's dispersion, relaxed 32 placings, and has a work of separation of 3.77 J/m² for this one", "ZnO ends, before relaxing and in one cell of its face, in ZnO, ZnO at 0.9 Å, ZnO at 2.8 Å", "Hf ends, before relaxing and in one cell of its face, in Hf, Hf at 0.9 Å, Hf at 2.8 Å"], "other_endings": [], "bonding": "shortest distance across 1.97 Å (Hf–O, the film's atom first); contacts within 1.17 times their covalent radii and 0.7 Å of both atoms' shortest: Hf–O 5.9 per nm² at 1.97 Å, Hf–Zn 11.9 per nm² at 3.00–3.01 Å", "structure": {"cell_A": [[3.232, 0.0, 0.0], [0.0, 5.202, 0.0], [0.0, 0.0, 48.0]], "symbols": "Zn O Zn O Zn O Zn O Zn O Zn O Zn O Zn O Zn O Zn O Zn O Zn O Zn O Zn O Zn O Zn O Hf Hf Hf Hf Hf Hf Hf Hf Hf Hf", "substrate_atoms": 32, "positions_from_the_learned_potential_A": [[1.61, 5.03, 7.31], [1.61, 3.22, 6.99], [3.23, 2.61, 7.79], [3.23, 0.64, 7.92], [3.23, 5.19, 9.82], [3.23, 3.23, 9.75], [1.62, 2.62, 10.67], [1.61, 0.64, 10.7], [1.62, 0.0, 12.55], [1.62, 3.23, 12.55], [3.23, 2.6, 13.48], [3.23, 0.63, 13.48], [3.23, 0.0, 15.35], [3.23, 3.23, 15.35], [1.62, 2.6, 16.28], [1.62, 0.63, 16.28], [1.62, 0.0, 18.15], [1.62, 3.23, 18.15], [3.23, 2.6, 19.08], [3.23, 0.63, 19.08], [3.23, 0.0, 20.95], [3.23, 3.23, 20.95], [1.62, 2.6, 21.88], [1.62, 0.63, 21.88], [1.62, 5.17, 23.7], [1.62, 3.2, 23.78], [0.0, 2.57, 24.7], [0.0, 0.6, 24.64], [0.01, 5.13, 26.43], [0.0, 3.18, 26.59], [1.62, 2.78, 27.73], [1.62, 0.62, 27.36], [0.01, 2.96, 41.01], [1.63, 0.36, 40.2], [1.63, 2.96, 38.42], [0.02, 0.35, 37.54], [0.02, 2.95, 35.69], [1.64, 0.35, 34.81], [1.63, 2.96, 32.96], [0.01, 0.35, 32.06], [0.01, 2.96, 30.28], [1.63, 0.34, 29.32]], "relaxed_positions_A": [[1.61, 5.03, 7.31], [1.61, 3.22, 6.99], [3.23, 2.61, 7.79], [3.23, 0.64, 7.92], [3.23, 5.19, 9.82], [3.23, 3.23, 9.75], [1.62, 2.62, 10.67], [1.61, 0.64, 10.7], [1.62, 0.0, 12.55], [1.62, 3.23, 12.55], [3.23, 2.6, 13.48], [3.23, 0.63, 13.48], [3.23, 0.0, 15.35], [3.23, 3.23, 15.35], [1.62, 2.6, 16.28], [1.62, 0.63, 16.28], [1.62, 0.0, 18.15], [1.62, 3.23, 18.15], [3.23, 2.6, 19.08], [3.23, 0.63, 19.08], [3.23, 0.0, 20.95], [3.23, 3.23, 20.95], [1.62, 2.6, 21.88], [1.62, 0.63, 21.88], [1.62, 5.17, 23.72], [1.62, 3.2, 23.76], [0.0, 2.58, 24.72], [0.0, 0.61, 24.64], [0.0, 5.15, 26.45], [0.0, 3.2, 26.58], [1.62, 2.82, 27.74], [1.62, 0.64, 27.37], [-0.0, 2.98, 40.95], [1.62, 0.37, 40.14], [1.62, 2.98, 38.36], [0.0, 0.37, 37.48], [0.01, 2.97, 35.63], [1.62, 0.37, 34.75], [1.62, 2.98, 32.9], [0.01, 0.37, 32.03], [0.01, 2.98, 30.27], [1.62, 0.38, 29.32]], "largest_force_eV_per_A": 0.027}, "notes_on_the_results": {"warnings": ["The Fermi level has reached r²SCAN's own conduction band, whose carriers hold it back, so the barriers are less sure. The edges are read just behind the relaxed atoms.", "A negative barrier's size isn't reliable, since the edges were corrected after the charge had settled, and the k-mesh misses the band's extremum. It means that there is little or no barrier, and that the other is about the gap."]}, "run_times": ["structure search with the learned potential PET-MAD and D3 (42 atoms): 103 s on 16 vCPUs (AMD EPYC).", "r²SCAN+rVV10 potentials and edges of a bulk crystal in our DFT code (4 atoms): 4 s on 16 vCPUs (AMD EPYC).", "HSE06 band edges of a bulk crystal in our DFT code (4 atoms): 13 s on 16 vCPUs (Intel Xeon).", "r²SCAN+rVV10 relaxation of a slab in our DFT code, 3 runs (10 to 42 atoms): 22 to 112 s each on 16 vCPUs (Intel Xeon).", "r²SCAN+rVV10 single point of a slab in our DFT code, 3 runs (10 to 42 atoms): 18 to 116 s each on 16 vCPUs (AMD EPYC, Intel Xeon)."]}